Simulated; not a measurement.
{"material": "Fm-3m CoSi₂(111) on C2/c Ta₂O₅(110)", "family": "metals on semiconductors and insulators", "design": {"substrate": "Ta2O5", "film": "CoSi2", "fit": 1}, "method": "One abrupt interface between two stoichiometric slabs in vacuum, at 0 K, with the film strained to the substrate. Indices are on the axes of each space group's standard setting. Each crystal was relaxed beforehand in r²SCAN+rVV10 in VASP. The learned potential PET-MAD ranked its faces and endings, and with D3 chose the arrangement, and but for magnetic metals and some other magnets set the film's thinning and inner displacements and each slab's far face, which DFT holds as they are. r²SCAN+rVV10 in our DFT code (PAW, 480 eV, dipole correction) relaxed up to 6 Å on each side of the interface, and the same atoms of each slab alone, for up to three pairs of endings. The values are those of the pair with the highest work of separation less the cost of its two cuts, which is the potential's less what the bare slabs gain in DFT. Band edges are those of the unstrained bulk crystals in HSE06, plus any spin–orbit shift from r²SCAN in VASP, lined up by the atoms' potentials in each slab's middle, and followed to the interface along any field there.", "check_against_measurements": {"summary": "The barriers were compared with published measurements on 249 pairs, whatever face was measured and with a pair's two barriers related by its measured gap, and were 0.45 eV off for electrons and 0.53 for holes (root mean square), with the largest misses on wide gaps. Their differences between two substrates under one metal beat predicting none, though for electrons only narrowly without the gaps of over 5 eV, but those between two metals on one substrate didn't: they were 0.44 eV off against 0.38, though 70% of those measured at 0.2 eV or more had the right sign. The works were compared with those of 62 pairs, mostly from liquid drops on ceramics or glass and then raised by 28% (the median by which the solid metals' calculated surface energies exceed their liquids' measured surface tensions), and were 0.76 J/m² too high on average, most of all on nitrides, SiC and diamond, and their differences were worse than predicting none (1.04 against 0.54 J/m²). The dipole is unchecked. Where two metals' barriers were calculated to differ by 0.65 eV or more, the measured difference was typically a third of that, so a ranking of metals is the calculation's, and may not hold in real contacts. The 25 electron barriers that were calculated at 0.6 eV or less, with 1.5 eV or more for holes, were 0.5 eV too low on average. About a fifth of the library was added after this comparison: most of its magnets, ordered alloys and semimetals, every crystal of over 24 atoms, and those with Pr, Nd or a noble gas. Eleven electron barriers with those metals, seven of them Cr's, were then 0.77 eV off, or 0.43 without Cr on BN, which was 2.2 eV too low. Three more were stopped unfinished.", "properties": {"electron barrier": {"bar": "missed, with an error in a change of substrate of 0.63 eV, against a bar of 0.40 and 1.31 for predicting no change", "least_change_taken_as_resolved": "0.65 eV"}, "hole barrier": {"bar": "missed, with an error in a change of substrate of 0.80 eV, against a bar of 0.40 and 1.71 for predicting no change", "least_change_taken_as_resolved": "0.8 eV"}}, "failed": {"a barrier's change between two metals on one substrate": "an error of 0.44 eV, against a bar of 0.40 and 0.38 for predicting no change", "work of separation": "an error in a change of 1.04 J/m², against a bar of 0.45 and 0.54 for predicting no change"}}, "known_limit": "Against measurements of liquid metals on crystals with a gap, this method's works of separation did worse than predicting no change. They are those of ideal, clean faces, and can be many times the measured ones, above all on diamond, SiC and nitrides. Our DFT code often warns that a k-mesh, which is shifted off Γ, lacks the crystal's symmetry. For 107 bulk crystals with that warning, the HSE06 gaps were within 0.1 eV of VASP's. Its effect on the slabs is untested.", "warnings": ["This is the B form of Ta₂O₅, which is made under pressure, and not the form of usual films.", "Nothing tests how far the two crystals would react in time, or whether this interface could be grown. Other faces, endings or oxygen contents can give very different values."], "substrate": {"formula": "Ta2O5", "space_group": "C2/c", "lattice_lengths_A": [12.798, 4.838, 5.511], "face": "(110)", "cells_in_the_ending": 1, "outer_planes_before_relaxing": "TaO₂, O₂ at 1.0 Å, TaO at 1.4 Å, TaO at 2.2 Å", "on_the_relaxed_bare_face": "each element's outermost atom lies at a depth of 0.0 Å for O and 0.6 Å for Ta", "hse06_gap_eV": 4.69, "r2scan_rvv10_gap_without_spin_orbit_coupling_eV": 3.68, "spin_orbit_coupling_included": true, "bare_ionisation_energy_eV": 7.62, "bare_electron_affinity_eV": 2.94}, "film": {"formula": "CoSi2", "space_group": "Fm-3m", "lattice_lengths_A": [5.308, 5.308, 5.308], "face": "(111)", "cells_in_the_ending": 1, "outer_planes_before_relaxing": "Si, Co at 0.8 Å, Si at 1.5 Å", "on_the_relaxed_bare_face": "each element's outermost atom lies at a depth of 0.0 Å for Si and 0.7 Å for Co", "note": "The lattice lengths are the unstrained crystal's, and the bare levels the strained film's.", "bare_work_function_eV": 5.24}, "fit": "6 cells of CoSi₂(111) on 2 of Ta₂O₅(110), with [10-1] along [1-12], in 73.3 Å² and 184 atoms; the film is strained by +3.1% and −2.8% in the plane and +0.3% along its normal", "values": {"electron_barrier_eV": 1.18, "hole_barrier_eV": 3.51, "work_of_separation_J_per_m2": 1.26, "shortest_distance_across_A": 1.72, "interface_dipole_eV": 1.13}, "standard_errors": {}, "definitions": {"electron_barrier_eV": "The substrate's conduction edge less the Fermi level.", "hole_barrier_eV": "The Fermi level less the substrate's valence edge.", "work_of_separation_J_per_m2": "The energy to part the interface into two relaxed slabs, with the film still strained.", "shortest_distance_across_A": "The shortest distance between an atom of the substrate and one of the film.", "interface_dipole_eV": "How far joining raises the film's levels against the substrate's, from where a common vacuum level puts them."}, "search": ["the learned potential PET-MAD, with D3's dispersion, relaxed 32 placings, and has a work of separation of 1.24 J/m² for this one", "Ta₂O₅ ends, before relaxing and in one cell of its face, in TaO₂, O₂ at 1.0 Å, TaO at 1.4 Å, TaO at 2.2 Å", "CoSi₂ ends, before relaxing and in one cell of its face, in Si, Co at 0.8 Å, Si at 1.5 Å"], "other_endings": [], "bonding": "shortest distance across 1.72 Å (Si–O, the film's atom first); contacts within 1.17 times their covalent radii and 0.7 Å of both atoms' shortest: Si–O 4.1 per nm² at 1.72–1.80 Å, Co–Ta 4.1 per nm² at 2.54–3.19 Å, Si–Ta 2.7 per nm² at 3.02–3.22 Å", "structure": {"cell_A": [[3.926, 6.655, 0.0], [-7.096, 6.655, 0.0], [0.0, 0.0, 43.2]], "symbols": "O Ta O O O Ta O O Ta O O O Ta O O Ta O O O Ta O O Ta O O O Ta O O Ta O O O Ta O O Ta O O O Ta O O Ta O O O Ta O O Ta O O O Ta O O Ta O O O Ta O O Ta O O O Ta O O Ta O O O Ta O O Ta O O O Ta O O Ta O O O Ta O O Ta O O O Ta O O Ta O O O Ta O O Ta O O O Ta O Si Co Si Si Co Si Si Co Si Si Co Si Si Co Si Si Co Si Si Co Si Si Co Si Si Co Si Si Co Si Si Co Si Si Co Si Si Co Si Si Co Si Si Co Si Si Co Si Si Co Si Si Co Si Si Co Si Si Co Si Si Co Si Si Co Si Si Co Si Si Co Si", "substrate_atoms": 112, "positions_from_the_learned_potential_A": [[1.06, 6.51, 6.79], [-4.95, 8.28, 7.43], [-5.01, 10.1, 6.92], [-0.37, 3.93, 7.84], [0.43, 1.41, 7.94], [1.29, 5.0, 8.03], [-3.76, 8.42, 8.8], [2.85, 5.63, 8.88], [-0.53, 2.69, 9.26], [0.14, 5.96, 9.35], [1.29, 3.52, 9.69], [-3.08, 10.51, 10.42], [-3.01, 12.66, 10.4], [-0.12, 1.19, 10.5], [-4.53, 8.22, 11.42], [-4.9, 10.09, 11.47], [2.3, 5.55, 11.52], [-0.46, 5.79, 12.2], [0.66, 3.41, 12.46], [-4.19, 6.85, 12.68], [-3.68, 10.27, 12.97], [-2.66, 7.56, 13.44], [-0.57, 4.32, 13.72], [-5.41, 7.76, 13.94], [1.22, 5.38, 14.2], [-3.12, 12.29, 14.85], [0.15, 1.09, 14.98], [-0.21, 2.97, 15.03], [-4.55, 9.96, 15.88], [2.19, 5.18, 15.93], [-3.22, 7.29, 16.06], [-5.98, 7.55, 16.7], [0.66, 5.17, 16.96], [-4.19, 8.61, 17.19], [-3.68, 12.02, 17.47], [-2.66, 9.32, 17.94], [-0.57, 6.08, 18.23], [1.68, 2.86, 18.45], [-4.29, 7.14, 18.71], [0.04, 0.73, 19.39], [0.14, 2.87, 19.45], [-0.22, 4.73, 19.54], [2.51, 5.06, 20.5], [-3.28, 6.84, 20.4], [-3.22, 9.13, 20.6], [1.06, 2.71, 21.25], [-4.89, 6.86, 21.45], [-4.17, 10.28, 21.8], [-2.15, 7.15, 21.96], [-2.76, 11.23, 22.65], [-5.95, 7.82, 22.64], [1.66, 4.75, 23.17], [-4.4, 8.95, 23.12], [0.26, 2.53, 24.15], [0.05, 4.56, 23.92], [-0.57, 6.5, 24.19], [-4.45, 6.51, 6.79], [0.56, 8.28, 7.43], [-3.42, 3.45, 6.92], [-1.96, 10.58, 7.84], [-1.15, 8.06, 7.94], [-4.22, 5.0, 8.03], [1.75, 8.42, 8.8], [-2.66, 5.63, 8.88], [-2.11, 9.35, 9.26], [-5.38, 5.96, 9.35], [-0.29, 10.18, 9.69], [-1.5, 3.86, 10.42], [-1.42, 6.01, 10.4], [-1.7, 7.84, 10.5], [0.98, 8.22, 11.42], [-3.31, 3.44, 11.47], [-3.21, 5.55, 11.52], [-5.98, 5.79, 12.2], [-0.93, 10.07, 12.46], [1.32, 6.85, 12.68], [-2.1, 3.61, 12.97], [2.85, 7.56, 13.44], [-2.15, 10.97, 13.72], [0.1, 7.76, 13.94], [-4.29, 5.38, 14.2], [-1.53, 5.64, 14.85], [-1.43, 7.75, 14.98], [-1.79, 9.63, 15.03], [-2.96, 3.3, 15.88], [-3.32, 5.18, 15.93], [2.29, 7.29, 16.06], [-0.46, 7.55, 16.7], [-4.85, 5.17, 16.96], [1.32, 8.61, 17.19], [-2.1, 5.37, 17.47], [-1.07, 2.66, 17.94], [-6.08, 6.08, 18.23], [0.1, 9.52, 18.45], [1.22, 7.14, 18.71], [-1.57, 7.39, 19.38], [-1.46, 9.54, 19.42], [-1.8, 11.4, 19.55], [-3.01, 5.02, 20.43], [2.23, 6.89, 20.45], [-1.64, 2.41, 20.53], [-0.51, 9.33, 21.18], [0.63, 6.84, 21.46], [-2.64, 3.53, 21.73], [-0.53, 0.58, 22.04], [-1.05, 4.35, 22.48], [-0.55, 7.83, 22.62], [-3.67, 4.71, 23.08], [1.13, 8.86, 23.06], [-1.39, 9.19, 23.74], [-1.34, 11.05, 23.89], [-5.52, 6.58, 24.19], [-3.25, 5.71, 36.41], [-1.44, 4.57, 35.79], [-3.3, 3.44, 35.01], [-1.44, 4.59, 33.49], [-3.3, 3.45, 32.71], [-3.19, 5.63, 31.94], [-3.33, 3.43, 30.43], [-3.18, 5.57, 29.59], [-1.34, 4.46, 28.85], [-3.12, 5.45, 27.26], [-1.09, 4.33, 26.47], [-3.11, 3.29, 25.96], [-4.96, 9.04, 36.41], [-3.15, 7.9, 35.79], [-5.01, 6.77, 35.01], [-3.15, 7.92, 33.49], [-5.01, 6.78, 32.71], [-4.9, 8.96, 31.94], [-4.96, 6.73, 30.41], [-4.83, 8.96, 29.68], [-3.07, 7.74, 28.85], [-4.91, 8.72, 27.4], [-3.09, 7.62, 26.58], [-5.02, 6.58, 25.84], [0.42, 5.71, 36.41], [2.23, 4.57, 35.79], [0.37, 3.44, 35.01], [2.24, 4.59, 33.49], [0.37, 3.45, 32.71], [0.48, 5.63, 31.94], [0.4, 3.45, 30.45], [0.49, 5.62, 29.68], [2.26, 4.43, 28.87], [0.48, 5.67, 27.45], [2.04, 4.23, 26.56], [0.38, 2.69, 25.84], [-1.29, 9.04, 36.41], [0.52, 7.9, 35.79], [-1.34, 6.77, 35.01], [0.52, 7.92, 33.49], [-1.34, 6.78, 32.71], [-1.23, 8.96, 31.94], [-1.35, 6.75, 30.42], [-1.26, 8.93, 29.65], [0.58, 7.82, 28.94], [-1.26, 8.84, 27.34], [0.64, 7.83, 26.7], [-1.2, 6.61, 25.84], [-3.0, 12.37, 36.41], [-1.19, 11.23, 35.79], [-3.05, 10.1, 35.01], [-1.19, 11.25, 33.49], [-3.05, 10.1, 32.71], [-2.94, 12.29, 31.94], [-3.02, 10.15, 30.42], [-2.94, 12.32, 29.5], [-1.11, 11.08, 28.81], [-3.04, 11.88, 27.25], [-1.13, 10.99, 26.43], [-3.11, 9.79, 25.93], [-1.54, 2.39, 36.41], [0.27, 1.25, 35.79], [2.34, 6.77, 35.01], [0.27, 1.26, 33.49], [2.34, 6.78, 32.71], [-1.48, 2.3, 31.94], [2.35, 6.76, 30.43], [-1.49, 2.33, 29.7], [0.36, 1.27, 29.11], [-1.44, 2.21, 27.45], [0.28, 0.77, 26.96], [2.34, 6.51, 26.07]], "relaxed_positions_A": [[1.06, 6.51, 6.79], [-4.95, 8.28, 7.43], [-5.01, 10.1, 6.92], [-0.37, 3.93, 7.84], [0.43, 1.41, 7.94], [1.29, 5.0, 8.03], [-3.76, 8.42, 8.8], [2.85, 5.63, 8.88], [-0.53, 2.69, 9.26], [0.14, 5.96, 9.35], [1.29, 3.52, 9.69], [-3.08, 10.51, 10.42], [-3.01, 12.66, 10.4], [-0.12, 1.19, 10.5], [-4.53, 8.22, 11.42], [-4.9, 10.09, 11.47], [2.3, 5.55, 11.52], [-0.46, 5.79, 12.2], [0.66, 3.41, 12.46], [-4.19, 6.85, 12.68], [-3.68, 10.27, 12.97], [-2.66, 7.56, 13.44], [-0.57, 4.32, 13.72], [-5.41, 7.76, 13.94], [1.22, 5.38, 14.2], [-3.12, 12.29, 14.85], [0.15, 1.09, 14.98], [-0.21, 2.97, 15.03], [-4.55, 9.96, 15.88], [2.19, 5.18, 15.93], [-3.22, 7.29, 16.06], [-5.98, 7.55, 16.7], [0.66, 5.17, 16.96], [-4.19, 8.61, 17.19], [-3.68, 12.02, 17.47], [-2.66, 9.32, 17.94], [-0.57, 6.08, 18.23], [1.68, 2.86, 18.45], [-4.29, 7.14, 18.71], [0.05, 0.74, 19.37], [0.15, 2.86, 19.47], [-0.22, 4.73, 19.53], [2.52, 5.06, 20.47], [-3.27, 6.85, 20.43], [-3.21, 9.12, 20.59], [1.06, 2.69, 21.24], [-4.88, 6.86, 21.45], [-4.17, 10.3, 21.81], [-2.12, 7.15, 21.94], [-2.75, 11.23, 22.63], [-5.94, 7.83, 22.67], [1.7, 4.72, 23.12], [-4.36, 8.93, 23.09], [0.29, 2.5, 24.12], [0.11, 4.57, 23.96], [-0.53, 6.5, 24.18], [-4.45, 6.51, 6.79], [0.56, 8.28, 7.43], [-3.42, 3.45, 6.92], [-1.96, 10.58, 7.84], [-1.15, 8.06, 7.94], [-4.22, 5.0, 8.03], [1.75, 8.42, 8.8], [-2.66, 5.63, 8.88], [-2.11, 9.35, 9.26], [-5.38, 5.96, 9.35], [-0.29, 10.18, 9.69], [-1.5, 3.86, 10.42], [-1.42, 6.01, 10.4], [-1.7, 7.84, 10.5], [0.98, 8.22, 11.42], [-3.31, 3.44, 11.47], [-3.21, 5.55, 11.52], [-5.98, 5.79, 12.2], [-0.93, 10.07, 12.46], [1.32, 6.85, 12.68], [-2.1, 3.61, 12.97], [2.85, 7.56, 13.44], [-2.15, 10.97, 13.72], [0.1, 7.76, 13.94], [-4.29, 5.38, 14.2], [-1.53, 5.64, 14.85], [-1.43, 7.75, 14.98], [-1.79, 9.63, 15.03], [-2.96, 3.3, 15.88], [-3.32, 5.18, 15.93], [2.29, 7.29, 16.06], [-0.46, 7.55, 16.7], [-4.85, 5.17, 16.96], [1.32, 8.61, 17.19], [-2.1, 5.37, 17.47], [-1.07, 2.66, 17.94], [-6.08, 6.08, 18.23], [0.1, 9.52, 18.45], [1.22, 7.14, 18.71], [-1.56, 7.39, 19.36], [-1.45, 9.53, 19.46], [-1.79, 11.4, 19.54], [-3.0, 5.02, 20.45], [2.23, 6.89, 20.47], [-1.63, 2.42, 20.53], [-0.49, 9.33, 21.18], [0.64, 6.85, 21.46], [-2.6, 3.55, 21.77], [-0.51, 0.57, 22.01], [-1.03, 4.34, 22.53], [-0.53, 7.84, 22.67], [-3.66, 4.69, 23.1], [1.15, 8.85, 23.06], [-1.39, 9.19, 23.74], [-1.33, 11.07, 23.9], [-5.52, 6.57, 24.17], [-3.21, 5.68, 36.46], [-1.4, 4.54, 35.83], [-3.26, 3.4, 35.05], [-1.4, 4.55, 33.54], [-3.26, 3.41, 32.75], [-3.15, 5.59, 31.98], [-3.34, 3.38, 30.46], [-3.19, 5.5, 29.61], [-1.31, 4.44, 28.86], [-3.1, 5.42, 27.27], [-1.04, 4.32, 26.48], [-3.04, 3.29, 25.94], [-4.92, 9.0, 36.46], [-3.11, 7.86, 35.83], [-4.97, 6.73, 35.05], [-3.11, 7.88, 33.54], [-4.97, 6.74, 32.75], [-4.86, 8.92, 31.98], [-4.96, 6.7, 30.46], [-4.8, 8.94, 29.74], [-3.09, 7.68, 28.88], [-4.93, 8.73, 27.44], [-3.11, 7.6, 26.62], [-5.01, 6.57, 25.85], [0.47, 5.68, 36.46], [2.28, 4.54, 35.83], [0.42, 3.4, 35.05], [2.28, 4.55, 33.54], [0.42, 3.41, 32.75], [0.53, 5.59, 31.98], [0.43, 3.44, 30.47], [0.52, 5.61, 29.71], [2.26, 4.4, 28.87], [0.47, 5.68, 27.47], [1.98, 4.23, 26.53], [0.37, 2.64, 25.83], [-1.24, 9.0, 36.46], [0.57, 7.86, 35.83], [-1.29, 6.73, 35.05], [0.57, 7.88, 33.54], [-1.29, 6.74, 32.75], [-1.18, 8.92, 31.98], [-1.35, 6.71, 30.45], [-1.3, 8.9, 29.69], [0.57, 7.82, 29.0], [-1.29, 8.82, 27.39], [0.61, 7.83, 26.75], [-1.19, 6.61, 25.85], [-2.95, 12.33, 36.46], [-1.15, 11.19, 35.83], [-3.01, 10.06, 35.05], [-1.14, 11.21, 33.54], [-3.01, 10.07, 32.75], [-2.9, 12.25, 31.98], [-3.01, 10.18, 30.45], [-2.93, 12.3, 29.48], [-1.12, 11.04, 28.81], [-3.07, 11.86, 27.21], [-1.13, 10.96, 26.42], [-3.18, 9.75, 25.89], [-1.5, 2.35, 36.46], [0.31, 1.21, 35.83], [2.38, 6.73, 35.05], [0.32, 1.23, 33.54], [2.38, 6.74, 32.75], [-1.44, 2.26, 31.98], [2.38, 6.74, 30.47], [-1.46, 2.32, 29.75], [0.38, 1.23, 29.13], [-1.44, 2.19, 27.48], [0.3, 0.75, 26.98], [2.32, 6.54, 26.05]], "largest_force_eV_per_A": 0.048}, "run_times": ["structure search with the learned potential PET-MAD and D3 (184 atoms): 500 s on 16 vCPUs (AMD EPYC).", "r²SCAN+rVV10 potentials and edges of a bulk crystal in our DFT code (14 atoms): 9 s on 16 vCPUs (Intel Xeon).", "HSE06 band edges of a bulk crystal in our DFT code (14 atoms): 10 s on 16 vCPUs (AMD EPYC).", "r²SCAN+rVV10 relaxation of a slab in our DFT code, 3 runs (72 to 184 atoms): 51 to 591 s each on 16 vCPUs (Intel Xeon).", "r²SCAN+rVV10 single point of a slab in our DFT code, 3 runs (72 to 184 atoms): 38 to 381 s each on 16 vCPUs (Intel Xeon)."]}